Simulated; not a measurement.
{"property": "nucleation of a metal on a surface: a small cluster, flat against heaped", "metal": "Ta", "atoms": 4, "substrate": "Pt(111)", "series": ["Ta clusters on Pt(111), by the number of atoms", "Clusters of 4 atoms on Pt(111), by the metal", "Clusters of 4 Ta atoms, by the substrate"], "slab": "The slab was cut from the bulk crystal, and its lowest 32 atoms are held. Its cell has 64 atoms.", "method": "Plane-wave PAW DFT, with a dipole correction, a 3×3 k-mesh and 0.15 eV of Gaussian smearing, from which the energies are extrapolated to none. r²SCAN+rVV10 (cutoff 570 eV) chose the structures. RPBE (420 eV) and PBEsol (420 eV) relaxed those again wherever they give a value, with no wider search. Each of these has its own lattice constant. In the DFT code each final energy had a search for lower electronic states with collinear spins, which doesn't try every magnetic order. There is no spin–orbit, zero-point or thermal term, and no vibrations were calculated. The free atom is in each method's lowest state, which needn't be the real atom's.", "search": "The learned potentials PET-MAD-S v1.6.0 and PET-OMat-S v1.0.0 (with D3) relaxed 200 random, grown and altered starts, and any that split or came within 4.3 Å of its periodic image was dropped. r²SCAN+rVV10 at 450 eV on a 2×2 k-mesh shifted off Γ began to relax 16 of their low structures, and went on with 8, of which 4 had the full settings. A potential also chose some of the relaxations' steps, but every structure here ends on DFT's own forces (at most 0.06 eV/Å, or 0.08 in the other relaxed methods).", "definitions": "A cluster is heaped if an atom sits on top of others, or stands over 1.2 Å above one and clearly further from the slab, so an upright one counts. Any other is called flat, and can be tilted, puckered or even three-dimensional. Either may be a saddle. One under which a bond of the slab has parted counts apart, as reacted. Reactions, alloying and defects weren't searched for. But for their difference, the energies are of the lower of flat and heaped, and a positive binding is a gain.", "known_errors": "This method missed our own marks against measurements. In r²SCAN+rVV10, dimers' binding on metals had a median error of 47% (0.09 eV; always guessing the measured median gives 34%), too strong in 6 of 14, with the right sign in 10 of 11 changes over 0.1 eV. Lone atoms' binding, nearly all on metals, had a median error of 26% (0.53 eV; always guessing the measured median gives 15%), too strong in 21 of 26, with the right sign in 48 of 62 changes over 0.1 eV. Whether the flat cluster of six is the lower gave the observed wetting in 50 of 59 pairs, and wrongly said 'wets' in 9 and 'does not wet' in 0, while guessing that metals alone are wetted gets 50. No nitride, silica or passivated face was among these. A search of twice the effort from another seed, on 25 random pairs of this sort, ended over 0.1 eV lower for 8 of 129 structures and as much higher for 1 (by at most 1.2 eV, or 11% of that one's binding against free atoms). It found 6 forms that the first hadn't, and missed 3. With a denser mesh (and a metal one layer thicker) or a wider sheet, the binding per atom of 12 clusters of four against free atoms moved by at most 0.09 eV (2%). Heaped less flat moved by at most 0.11 eV (10% of its mean size), but for one case whose new search missed the lowest heap, by 2.0 eV.", "doubts": ["Some of these results are doubtful; see the notes after them."], "energies_eV": {"heaped less flat, for the whole cluster (positive if flat is lower)": {"r²SCAN+rVV10": 1.13, "RPBE": 0.85, "PBEsol": 1.23}, "binding per atom, against lone adatoms": {"r²SCAN+rVV10": -0.51, "RPBE": -0.51, "PBEsol": -0.38}, "binding of the last atom, against a lone adatom": {"r²SCAN+rVV10": -0.42, "RPBE": -0.36, "PBEsol": -0.16}, "energy per atom over the bulk metal": {"r²SCAN+rVV10": 0.5, "RPBE": 0.53, "PBEsol": 0.59}, "binding per atom, against free atoms": {"r²SCAN+rVV10": 7.8, "RPBE": 6.94, "PBEsol": 8.34}, "binding against two clusters, of 2 and 2 atoms": {"r²SCAN+rVV10": -0.13, "RPBE": -0.17, "PBEsol": 0.19}}, "agreement_on_the_sign": {"heaped less flat, for the whole cluster (positive if flat is lower)": "all 3 methods agree", "binding per atom, against lone adatoms": "all 3 methods agree"}, "reacted_over_the_lowest_intact_in_r²SCAN+rVV10_eV": -3.57, "structures_in_r²SCAN+rVV10": {"surface_cell_ang": [[11.1, 0.0], [5.55, 9.62]], "flat": {"shape": "planar", "raised_atoms": 0, "distances_between_neighbours_ang": [2.66, 2.75, 2.76, 2.79, 2.88], "each_atom's_nearest_in_the_slab_ang": ["Pt 2.42, Pt 2.44, Pt 2.61", "Pt 2.57, Pt 2.64, Pt 2.65", "Pt 2.61, Pt 2.65, Pt 2.75", "Pt 2.47, Pt 2.52, Pt 2.53"], "heights_over_the_clean_slab's_highest_atom_but_H_ang": [1.87, 2.08, 2.15, 1.94], "largest_move_of_a_slab_atom_but_H_ang": 0.21, "bader_charge_e": 3.44, "atoms'_Hirshfeld_moments_muB": [0.4, 0.1, 0.5, 0.0], "moment_of_the_cell_muB": 0.3, "work_function_eV": 3.98, "binding_within_the_cluster_lifted_off_and_frozen_eV": 12.15, "binding_of_that_frozen_cluster_to_the_slab_eV": 19.06, "distance_to_its_periodic_image_ang": 7.3, "atoms_from_its_middle_ang": ["Ta -2.12 -1.25 -0.14", "Ta -0.65 1.22 0.07", "Ta 0.62 -1.12 0.14", "Ta 2.14 1.16 -0.07"], "nearest_slab_atoms_ang": ["Pt -1.95 -2.89 -1.92", "Pt -3.49 -0.23 -1.88", "Pt 2.24 -0.42 -1.97", "Pt 0.78 2.17 -1.94", "Pt 3.64 2.12 -1.87", "Pt -2.04 2.16 -1.87", "Pt -0.61 -0.33 -2.06", "Pt 0.83 -2.81 -1.84"]}, "heaped": {"shape": "three-dimensional", "raised_atoms": 1, "distances_between_neighbours_ang": [2.6, 2.6, 2.6, 2.96, 2.96, 2.96], "each_atom's_nearest_in_the_slab_ang": ["Pt 2.49, Pt 2.52, Pt 2.52", "Pt 2.49, Pt 2.52, Pt 2.52", "Pt 4.18", "Pt 2.49, Pt 2.52, Pt 2.52"], "heights_over_the_clean_slab's_highest_atom_but_H_ang": [1.94, 1.94, 3.9, 1.94], "largest_move_of_a_slab_atom_but_H_ang": 0.17, "bader_charge_e": 3.16, "atoms'_Hirshfeld_moments_muB": [0.2, 0.2, 1.1, 0.2], "moment_of_the_cell_muB": 3.6, "work_function_eV": 3.65, "binding_within_the_cluster_lifted_off_and_frozen_eV": 13.92, "binding_of_that_frozen_cluster_to_the_slab_eV": 16.16, "distance_to_its_periodic_image_ang": 8.1, "atoms_from_its_middle_ang": ["Ta -1.48 0.85 -0.49", "Ta 1.48 0.85 -0.49", "Ta 0.00 0.00 1.47", "Ta 0.00 -1.71 -0.49"], "nearest_slab_atoms_ang": ["Pt -2.90 1.67 -2.36", "Pt 2.90 1.67 -2.36", "Pt 0.00 -3.35 -2.36", "Pt 0.00 1.74 -2.33", "Pt -1.50 -0.87 -2.33", "Pt 1.51 -0.87 -2.33"]}, "reacted": {"shape": "three-dimensional", "distances_between_neighbours_ang": [2.68, 2.93, 2.98, 3.16], "each_atom's_nearest_in_the_slab_ang": ["Pt 2.64, Pt 2.65, Pt 2.65, Pt 2.66, Pt 2.68, Pt 2.70", "Pt 2.44, Pt 2.45, Pt 2.66", "Pt 2.45, Pt 2.51, Pt 2.69", "Pt 2.44, Pt 2.52, Pt 2.54, Pt 2.57"], "heights_over_the_clean_slab's_highest_atom_but_H_ang": [-0.08, 1.92, 2.24, 1.9], "slab_bonds_parted": {"Pt–Pt": 6}, "largest_move_of_a_slab_atom_but_H_ang": 2.56, "bader_charge_e": 5.2, "atoms'_Hirshfeld_moments_muB": [0.0, 0.3, 0.6, 0.0], "moment_of_the_cell_muB": 1.2, "work_function_eV": 4.1, "distance_to_its_periodic_image_ang": 7.0, "atoms_from_its_middle_ang": ["Ta -1.05 -2.04 -1.58", "Ta 0.41 2.26 0.43", "Ta -1.14 0.11 0.74", "Ta 1.78 -0.33 0.41"], "nearest_slab_atoms_ang": ["Pt 3.29 0.46 -1.35", "Pt -1.15 2.88 -1.35", "Pt -2.50 0.40 -1.28", "Pt 1.91 2.88 -1.41", "Pt 0.00 -2.12 0.84", "Pt 1.80 -2.05 -1.43", "Pt 0.30 0.45 -1.51", "Pt 0.34 -2.78 -3.70", "Pt -2.36 -4.34 -1.42", "Pt -2.41 -2.80 -3.74", "Pt -1.04 -0.41 -3.71", "Pt 0.35 -4.33 -1.31", "Pt -3.76 -1.99 -1.45"]}}, "lone_adatom": {"binding_against_the_free_atom_eV": {"r²SCAN+rVV10": 8.31, "RPBE": 7.46, "PBEsol": 8.72}, "in_r²SCAN+rVV10": {"each_atom's_nearest_in_the_slab_ang": ["Pt 2.36, Pt 2.36, Pt 2.36"], "heights_over_the_clean_slab's_highest_atom_but_H_ang": [1.66], "largest_move_of_a_slab_atom_but_H_ang": 0.25, "bader_charge_e": 1.44, "atoms'_Hirshfeld_moments_muB": [0.0], "moment_of_the_cell_muB": 0.0, "work_function_eV": 4.64}}, "free_atom's_unpaired_electrons": {"r²SCAN+rVV10": 3.0, "RPBE": 3.0, "PBEsol": 3.0}, "bulk_metal_cohesive_energy_eV": {"r²SCAN+rVV10": 8.3, "RPBE": 7.48, "PBEsol": 8.93}, "clean_slab_in_r²SCAN+rVV10": {"work_function_eV": 5.83}, "other_runs": "Those of the lone adatom, the clean slab and the other references are in this pair's record of two atoms, and each smaller cluster's in its own.", "notes_on_the_results": {"doubts": ["With 3 and 4 Ta a reacted structure lies lower in r²SCAN+rVV10, so the intact ones that the energies use are only metastable.", "The program questioned the state or energy of the lone adatom in r²SCAN+rVV10 (unconfirmed_nonmagnetic_state), the flat cluster of 3 in r²SCAN+rVV10 (unconfirmed_state), the flat cluster in r²SCAN+rVV10 (unconfirmed_state) and the clean slab in r²SCAN+rVV10 (unconfirmed_nonmagnetic_state)."]}, "run_times": ["search for a cluster's structures on the learned potential PET-MAD-S v1.6.0 (68 atoms): 504 s on 8 vCPUs (AMD EPYC).", "search for a cluster's structures on the learned potential PET-OMat-S v1.0.0 (68 atoms): 356 s on 8 vCPUs (AMD EPYC).", "r²SCAN+rVV10 points of a first look at a cluster (first steps chosen on PET-MAD-S v1.6.0, corrected to them), in the DFT code, 10 runs (68 atoms): 110 to 292 s each on 8 vCPUs (AMD EPYC, AMD EPYC 9755, Intel Xeon).", "r²SCAN+rVV10 points of a first look at a cluster (first steps chosen on PET-OMat-S v1.0.0, corrected to them), in the DFT code, 6 runs (68 atoms): 118 to 287 s each on 8 vCPUs (AMD EPYC, AMD EPYC 9755, Intel Xeon).", "r²SCAN+rVV10 points that relax a cluster (first steps chosen on PET-MAD-S v1.6.0, corrected to them), in the DFT code, 5 runs (68 atoms): 225 to 609 s each on 8 vCPUs (AMD EPYC 9755, Intel Xeon).", "r²SCAN+rVV10 points that relax a cluster (first steps chosen on PET-OMat-S v1.0.0, corrected to them), in the DFT code, 3 runs (68 atoms): 95 to 460 s each on 8 vCPUs (Intel Xeon).", "r²SCAN+rVV10 points that relax a cluster, with the search for lower states (first steps chosen on PET-MAD-S v1.6.0, corrected to them), in the DFT code, 3 runs (68 atoms): 3,271 to 7,829 s each on 16 vCPUs (AMD EPYC, Intel Xeon).", "r²SCAN+rVV10 points that relax a cluster, with the search for lower states, in the DFT code (68 atoms): 3,528 s on 16 vCPUs (Intel Xeon).", "r²SCAN+rVV10 points that relax a cluster, with the search for lower states (first steps chosen on PET-OMat-S v1.0.0, corrected to them), in the DFT code (68 atoms): 7,734 s on 16 vCPUs (Intel Xeon).", "RPBE points that relax a cluster, with the search for lower states (first steps chosen on PET-MAD-S v1.6.0, corrected to them), in the DFT code, 2 runs (68 atoms): 370 to 1,921 s each on 16 vCPUs (AMD EPYC, Intel Xeon).", "PBEsol points that relax a cluster, with the search for lower states (first steps chosen on PET-MAD-S v1.6.0, corrected to them), in the DFT code, 2 runs (68 atoms): 763 to 1,549 s each on 16 vCPUs (Intel Xeon).", "r²SCAN+rVV10 single points of a cluster lifted off its slab, with the search for lower states, in the DFT code, 2 runs (4 atoms): 494 to 1,070 s each on 8 vCPUs (Intel Xeon)."]}